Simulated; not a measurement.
{"formula": "Fr2LiCmI6", "space_group": "Fm-3m", "property": "effective masses", "method": {"name": "r²SCAN+rVV10 without spin–orbit coupling or phonons, as the bare bands' conductivity masses, averaged over each edge's carriers at 300 K", "program": "The DFT code and BoltzTraP2 26.3.1", "known_error": "We have no test on magnets or on bands as narrow as its electrons', whose masses depend strongly on the functional, and whose real carriers often hop as small polarons."}, "notes": ["The distance to the next band is the least at one k-point, among the states within 0.1 eV of the edge.", "The masses are averaged over magnetic domains.", "Spin–orbit coupling splits a degenerate valence top, and in our tests on nine cubic crystals made the holes' density-of-states mass 1.8 times lighter.", "The moments are held in their order, which a real crystal may have lost at 300 K. Another order, even of nearly the same energy, can halve or double a heavy mass.", "Values are capped at 50 mₑ. A heavier mass is only rough, and the interpolation's noise can make it far too light.", "In reality an actinide's 5f bands are much changed by spin–orbit coupling and by correlation, which are left out, so the figures for any edge that is made of them are only a rough guide.", "The remaining notes are on the crystal's structure and ground state.", "Nearly all the compounds of Cm and Fr from which the hull is built are copies of like elements' compounds, so a missing competing phase is likelier than usual.", "The gap of a halide in r²SCAN+rVV10 is typically 25 to 35% too narrow, by our tests.", "With spin–orbit coupling a gap in r²SCAN+rVV10 is usually too narrow, so it needn't be nearer the real one than the gap without.", "r²SCAN+rVV10 can choose the wrong magnetic order, or give one to a crystal that really has none."], "caution": "The crystal's structure or ground state is in some doubt; see the notes after the results.", "values": {"electron_mass_mₑ": "over 50", "electron_density_of_states_mass_mₑ": 19, "effective_density_of_conduction_states_at_300_K_per_cm3": 2.1e+21, "distance_to_the_next_conduction_band_of_its_spin_eV": 0.08, "hole_mass_mₑ": 1.3, "hole_density_of_states_mass_mₑ": 5.1, "effective_density_of_valence_states_at_300_K_per_cm3": 2.9e+20, "distance_to_the_next_valence_band_of_its_spin_eV": 0.0}, "structure": {"cell": {"a": 11.983}, "sites": [["Fr", "8c", 0.25, 0.25, 0.25], ["Li", "4a", 0, 0, 0], ["Cm", "4b", 0.5, 0.5, 0.5], ["I", "24e", 0.2455, 0, 0]], "relaxed_in": "r²SCAN+rVV10", "starting_structure": "a guess, made by putting other elements into another crystal's structure, with its cell estimated from like compounds, by learned potentials and a fit to DFT's volumes"}, "ground_state": {"method": "r²SCAN+rVV10", "program": "dft", "energy_above_hull_meV_per_atom": 0, "magnetic_order": "antiferromagnetic", "kind_of_order_is_decided_in_this_method": false}, "notes_on_the_results": {"notes": ["Electrons: 1100 mₑ in all directions. Their density-of-states mass, with all bands and valleys, is 19.1 mₑ. At the edge's own wavevector, the next band of its spin lies 0.11 eV higher. Among the states within 0.1 eV of the edge, that vertical distance falls to about 0.08 eV.", "Three bands of one spin meet at the valence top, to within 5 meV.", "The magnetic cell is twice as large as the crystal's primitive cell. That folds the bands, so the next band can be the same one, brought from another wavevector.", "The remaining notes are on the crystal's structure and ground state.", "The magnetic order is undecided, since the lowest states are too close to rank with confidence. The spins lie 8.5 Å or more apart and hardly couple, so they would be paramagnetic at all but the lowest temperatures.", "The ground state's band edges weren't searched for again with spin–orbit coupling, so its gap with that may be too wide."]}, "run_times": {"this_property": ["r²SCAN+rVV10 single point with band energies, 6 runs (20 atoms, 64 k-points, spin-polarised): from 1.9 min (bands at 15 k-points) to 10 min (bands at 240 k-points) on 16 vCPUs (Intel Xeon), summing to 42 min.", "BoltzTraP2, band interpolation and Boltzmann transport (20 atoms, 38 bands, 562 irreducible k-points): 10 s on 4 vCPUs (Intel Xeon).", "Together these used 11 vCPU-hours."]}}